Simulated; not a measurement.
{"material": "I4₁/amd YSi₂(001) on R-3m NaErS₂(10-14)", "family": "metals on semiconductors and insulators", "design": {"substrate": "NaErS2", "film": "YSi2", "fit": 1}, "method": "One abrupt interface between two stoichiometric slabs in vacuum, at 0 K, with the film strained to the substrate. Indices are on the axes of each space group's standard setting. Each crystal was relaxed beforehand in r²SCAN+rVV10 in VASP. The learned potential PET-MAD ranked its faces and endings, and with D3 chose the arrangement, and but for magnetic metals and some other magnets set the film's thinning and inner displacements and each slab's far face, which DFT holds as they are. r²SCAN+rVV10 in our DFT code (PAW, 480 eV, dipole correction) relaxed up to 6 Å on each side of the interface, and the same atoms of each slab alone, for up to three pairs of endings. The values are those of the pair with the highest work of separation less the cost of its two cuts, which is the potential's less what the bare slabs gain in DFT. Band edges are those of the unstrained bulk crystals in HSE06, plus any spin–orbit shift from r²SCAN in VASP, lined up by the atoms' potentials in each slab's middle, and followed to the interface along any field there.", "check_against_measurements": {"summary": "The barriers were compared with published measurements on 249 pairs, whatever face was measured and with a pair's two barriers related by its measured gap, and were 0.45 eV off for electrons and 0.53 for holes (root mean square), with the largest misses on wide gaps. Their differences between two substrates under one metal beat predicting none, though for electrons only narrowly without the gaps of over 5 eV, but those between two metals on one substrate didn't: they were 0.44 eV off against 0.38, though 70% of those measured at 0.2 eV or more had the right sign. The works were compared with those of 62 pairs, mostly from liquid drops on ceramics or glass and then raised by 28% (the median by which the solid metals' calculated surface energies exceed their liquids' measured surface tensions), and were 0.76 J/m² too high on average, most of all on nitrides, SiC and diamond, and their differences were worse than predicting none (1.04 against 0.54 J/m²). The dipole is unchecked. Where two metals' barriers were calculated to differ by 0.65 eV or more, the measured difference was typically a third of that, so a ranking of metals is the calculation's, and may not hold in real contacts. The 25 electron barriers that were calculated at 0.6 eV or less, with 1.5 eV or more for holes, were 0.5 eV too low on average. About a fifth of the library was added after this comparison: most of its magnets, ordered alloys and semimetals, every crystal of over 24 atoms, and those with Pr, Nd or a noble gas. Eleven electron barriers with those metals, seven of them Cr's, were then 0.77 eV off, or 0.43 without Cr on BN, which was 2.2 eV too low. Three more were stopped unfinished.", "properties": {"electron barrier": {"bar": "missed, with an error in a change of substrate of 0.63 eV, against a bar of 0.40 and 1.31 for predicting no change", "least_change_taken_as_resolved": "0.65 eV"}, "hole barrier": {"bar": "missed, with an error in a change of substrate of 0.80 eV, against a bar of 0.40 and 1.71 for predicting no change", "least_change_taken_as_resolved": "0.8 eV"}}, "failed": {"a barrier's change between two metals on one substrate": "an error of 0.44 eV, against a bar of 0.40 and 0.38 for predicting no change", "work of separation": "an error in a change of 1.04 J/m², against a bar of 0.45 and 0.54 for predicting no change"}}, "known_limit": "Against measurements of liquid metals on crystals with a gap, this method's works of separation did worse than predicting no change. They are those of ideal, clean faces, and can be many times the measured ones, above all on diamond, SiC and nitrides. Where our DFT code holds a lanthanide's 4f shell in the core, it uses pslibrary's PAW files with an added f projector. That projector was set by agreement with VASP, so a repeat in VASP isn't wholly independent.", "warnings": ["The 4f electrons of Er are held in the core, as for a trivalent atom, by pslibrary's PAW files with an added f projector that was set by agreement with VASP.", "Nothing tests how far the two crystals would react in time, or whether this interface could be grown. Other faces, endings or oxygen contents can give very different values."], "substrate": {"formula": "NaErS2", "space_group": "R-3m", "lattice_lengths_A": [3.914, 3.914, 19.637], "face": "(10-14)", "cells_in_the_ending": 1, "outer_planes_before_relaxing": "NaErS₂, NaErS₂ at 2.9 Å", "on_the_relaxed_bare_face": "each element's outermost atom lies at a depth of 0.0 Å for S, 0.1 Å for Na and 0.3 Å for Er", "hse06_gap_eV": 3.14, "r2scan_rvv10_gap_without_spin_orbit_coupling_eV": 2.64, "spin_orbit_coupling_included": true, "bare_ionisation_energy_eV": 5.76, "bare_electron_affinity_eV": 2.62}, "film": {"formula": "YSi2", "space_group": "I4_1/amd", "lattice_lengths_A": [3.953, 3.953, 14.593], "face": "(001)", "cells_in_the_ending": 1, "outer_planes_before_relaxing": "Si, Y at 1.2 Å, Si at 2.4 Å", "on_the_relaxed_bare_face": "each element's outermost atom lies at a depth of 0.0 Å for Si and 1.1 Å for Y", "note": "The lattice lengths are the unstrained crystal's, and the bare levels the strained film's.", "bare_work_function_eV": 4.49}, "fit": "2 cells of YSi₂(001) on 1 of NaErS₂(10-14), with [010] along [1-210], in 31.1 Å² and 52 atoms; the film is strained by +0.6% and −1.0% in the plane and +0.4% along its normal", "values": {"electron_barrier_eV": 0.85, "hole_barrier_eV": 2.29, "work_of_separation_J_per_m2": 0.69, "shortest_distance_across_A": 2.73, "interface_dipole_eV": 1.02}, "standard_errors": {}, "definitions": {"electron_barrier_eV": "The substrate's conduction edge less the Fermi level.", "hole_barrier_eV": "The Fermi level less the substrate's valence edge.", "work_of_separation_J_per_m2": "The energy to part the interface into two relaxed slabs, with the film still strained.", "shortest_distance_across_A": "The shortest distance between an atom of the substrate and one of the film.", "interface_dipole_eV": "How far joining raises the film's levels against the substrate's, from where a common vacuum level puts them."}, "search": ["the learned potential PET-MAD, with D3's dispersion, relaxed 32 placings, and has a work of separation of 0.76 J/m² for this one", "NaErS₂ ends, before relaxing and in one cell of its face, in NaErS₂, NaErS₂ at 2.9 Å", "YSi₂ ends, before relaxing and in one cell of its face, in Si, Y at 1.2 Å, Si at 2.4 Å", "the potential has no spin, and was given Y in place of Er"], "other_endings": [], "bonding": "shortest distance across 2.73 Å (Y–S, the film's atom first); contacts within 1.17 times their covalent radii and 0.7 Å of both atoms' shortest: Y–S 3.2 per nm² at 2.73 Å, Si–Er 3.2 per nm² at 2.91 Å, Si–Na 3.2 per nm² at 2.97 Å", "structure": {"cell_A": [[3.914, 0.0, 0.0], [0.0, 7.954, 0.0], [0.0, 0.0, 46.08]], "symbols": "S Na Er S S Na Er S S Na Er S S Na Er S S Na Er S S Na Er S S Na Er S Si Y Si Si Y Si Si Y Si Si Y Si Si Y Si Si Y Si Si Y Si Si Y Si", "substrate_atoms": 28, "positions_from_the_learned_potential_A": [[1.96, 6.4, 6.66], [0.0, 4.33, 6.79], [0.0, 0.22, 6.95], [1.96, 2.15, 6.87], [0.0, 0.38, 9.6], [1.96, 6.24, 9.59], [1.96, 2.31, 9.6], [3.91, 4.18, 9.69], [1.96, 2.35, 12.37], [0.0, 0.25, 12.44], [0.0, 4.23, 12.44], [1.96, 6.1, 12.52], [0.0, 4.28, 15.16], [1.96, 2.18, 15.23], [1.96, 6.15, 15.23], [0.0, 0.07, 15.31], [1.96, 6.21, 17.94], [0.0, 4.1, 18.02], [0.0, 0.13, 18.02], [1.96, 2.0, 18.1], [0.0, 0.17, 20.78], [1.96, 6.05, 20.85], [1.96, 2.07, 20.84], [0.0, 3.98, 20.95], [1.96, 2.08, 23.58], [0.0, 7.95, 23.57], [0.0, 3.96, 23.67], [1.96, 5.87, 23.9], [1.96, 7.92, 39.42], [0.01, 5.93, 38.33], [1.96, 7.92, 37.13], [1.96, 5.93, 35.89], [0.0, 7.92, 34.69], [1.96, 5.94, 33.58], [0.0, 5.94, 32.3], [1.96, 7.93, 31.21], [0.0, 5.95, 30.02], [3.91, 7.88, 28.75], [1.96, 5.97, 26.62], [0.0, 3.84, 26.56], [1.96, 3.94, 39.42], [0.01, 1.96, 38.33], [1.96, 3.94, 37.13], [1.96, 1.96, 35.89], [0.0, 3.95, 34.69], [1.96, 1.96, 33.58], [0.0, 1.96, 32.3], [1.96, 3.95, 31.22], [0.01, 1.95, 29.98], [3.91, 3.99, 28.8], [1.96, 1.96, 27.61], [0.0, 0.13, 26.5]], "relaxed_positions_A": [[1.96, 6.4, 6.66], [0.0, 4.33, 6.79], [0.0, 0.22, 6.95], [1.96, 2.15, 6.87], [0.0, 0.38, 9.6], [1.96, 6.24, 9.59], [1.96, 2.31, 9.6], [3.91, 4.18, 9.69], [1.96, 2.35, 12.37], [0.0, 0.25, 12.44], [0.0, 4.23, 12.44], [1.96, 6.1, 12.52], [0.0, 4.28, 15.16], [1.96, 2.18, 15.23], [1.96, 6.15, 15.23], [0.0, 0.07, 15.31], [1.96, 6.21, 17.94], [0.0, 4.1, 18.02], [0.0, 0.13, 18.02], [1.96, 2.0, 18.1], [0.0, 0.18, 20.73], [1.96, 6.03, 20.85], [1.96, 2.06, 20.82], [0.0, 3.94, 20.92], [1.96, 2.08, 23.51], [0.0, 7.93, 23.54], [0.0, 3.93, 23.61], [1.96, 5.81, 23.82], [1.96, 7.91, 39.45], [0.01, 5.93, 38.35], [1.96, 7.92, 37.16], [1.96, 5.93, 35.92], [0.0, 7.92, 34.71], [1.96, 5.93, 33.61], [0.0, 5.93, 32.32], [1.96, 7.93, 31.25], [0.0, 5.94, 30.05], [3.91, 7.87, 28.76], [1.96, 5.96, 26.55], [0.0, 3.82, 26.53], [1.96, 3.94, 39.45], [0.01, 1.95, 38.35], [1.96, 3.94, 37.16], [1.96, 1.95, 35.92], [0.0, 3.94, 34.71], [1.96, 1.95, 33.61], [0.0, 1.95, 32.32], [1.96, 3.94, 31.24], [0.0, 1.95, 30.0], [3.91, 4.0, 28.77], [1.96, 1.96, 27.63], [0.0, 0.12, 26.51]], "largest_force_eV_per_A": 0.023}, "run_times": ["structure search with the learned potential PET-MAD and D3 (52 atoms): 87 s on 16 vCPUs (Intel Xeon).", "r²SCAN+rVV10 potentials and edges of a bulk crystal in our DFT code (4 atoms): 5 s on 16 vCPUs (AMD EPYC).", "HSE06 band edges of a bulk crystal in our DFT code (4 atoms): 14 s on 16 vCPUs (AMD EPYC).", "r²SCAN+rVV10 relaxation of a slab in our DFT code, 3 runs (24 to 52 atoms): 26 to 106 s each on 16 vCPUs (AMD EPYC, Intel Xeon).", "r²SCAN+rVV10 single point of a slab in our DFT code, 3 runs (24 to 52 atoms): 25 to 83 s each on 16 vCPUs (AMD EPYC, Intel Xeon)."]}